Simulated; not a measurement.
{"series": "Defects on a site of N in orthorhombic Si2N2O, at the charge -1", "what_changes": "the guest", "about": "These values are gathered from the members' own records, and the series may have further members that aren't given here. A pair of members is compared in the methods that have both. The methods disagree on it if two put it in opposite orders, each by more than any stated margin, and it's otherwise too close to tell if one is within that margin. Signs are counted likewise. A percentage is null where the mean size is within the margin. Agreement between methods doesn't show that they're right.", "quantities": [{"quantity": "the relaxation volume with the Fermi level tied to the valence band's edge, in Å³", "methods_and_checks": ["Plane-wave PAW DFT, from supercells' stresses, with each method on its own lattice. Against measurements, and as a share of their mean size, HSE06 missed the volumes of 12 dopants in Si, Ge, GaAs and diamond by 20% on average, the pressure shifts of 16 levels in Si, Ge, GaAs and InP by 19%, and the traceless dipoles of 6 defects in Si and diamond by 26%, with every clear sign right. Most of those levels' shifts are largely the band's own. No other host was checked, and so no oxide or nitride."], "members": [{"member": "C on a site of N", "HSE06": 7.1, "DD-r²SCAN": 7.3, "r²SCAN": 7.8, "HSEsol": 7.3}, {"member": "O on a site of N", "HSE06": 1.4, "DD-r²SCAN": 1.6, "r²SCAN": 2.4}, {"member": "a vacancy of N", "HSE06": -0.7, "DD-r²SCAN": -0.5, "r²SCAN": 0.2}], "agreement": {"margin": 0.7, "all methods": {"on_each_member's_sign": {"agree": 2, "disagree": 0, "too_close_to_tell": 1}, "on_each_pair's_order": {"agree": 3, "disagree": 0}}, "DD-r²SCAN against HSE06": {"on_each_member's_sign": {"agree": 2, "disagree": 0, "too_close_to_tell": 1}, "on_each_pair's_order": {"agree": 3, "disagree": 0}, "mean_difference": 0.2, "mean_absolute_difference_as_percent_of_the_mean_size": 6.5, "mean_absolute_difference_in_changes_between_members_as_percent_of_their_mean_size": 0.0}, "r²SCAN against HSE06": {"on_each_member's_sign": {"agree": 2, "disagree": 0, "too_close_to_tell": 1}, "on_each_pair's_order": {"agree": 3, "disagree": 0}, "mean_difference": 0.867, "mean_absolute_difference_as_percent_of_the_mean_size": 28.3, "mean_absolute_difference_in_changes_between_members_as_percent_of_their_mean_size": 3.8}}}]}